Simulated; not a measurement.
{"property": "nucleation of a metal on a surface: a small cluster, flat against heaped", "metal": "Al", "atoms": 5, "substrate": "monolayer MoS₂", "series": ["Al clusters on monolayer MoS₂, by the number of atoms", "Clusters of 5 atoms on monolayer MoS₂, by the metal", "Clusters of 5 Al atoms, by the substrate"], "slab": "It's one free-standing layer. Its cell has 48 atoms.", "method": "Plane-wave PAW DFT, with a dipole correction, a 2×2 k-mesh and 0.03 eV of Gaussian smearing, from which the energies are extrapolated to none. r²SCAN+rVV10 (cutoff 450 eV) chose the structures. PBEsol (420 eV) and rev-vdW-DF2 (420 eV) relaxed those again wherever they give a value, with no wider search. Each of these has its own lattice constant. In the DFT code each final energy had a search for lower electronic states with collinear spins, which doesn't try every magnetic order. There is no spin–orbit, zero-point or thermal term, and no vibrations were calculated. The free atom is in each method's lowest state, which needn't be the real atom's.", "search": "The learned potentials PET-MAD-S v1.6.0 and PET-OMat-S v1.0.0 (with D3) and a third one relaxed 470 random, grown and altered starts, and any that split or came within 4.3 Å of its periodic image was dropped. r²SCAN+rVV10 at 450 eV on a 1×1 k-mesh shifted off Γ began to relax 20 of their low structures, and went on with 8, of which 3 had the full settings. A potential also chose some of the relaxations' steps, but every structure here ends on DFT's own forces (at most 0.06 eV/Å, or 0.08 in the other relaxed methods).", "definitions": "A cluster is heaped if an atom sits on top of others, or stands over 1.2 Å above one and clearly further from the slab, so an upright one counts. Any other is called flat, and can be tilted, puckered or even three-dimensional. Either may be a saddle. One under which a bond of the slab has parted counts apart, as reacted. Reactions, alloying and defects weren't searched for. But for their difference, the energies are of the lower of flat and heaped, and a positive binding is a gain.", "known_errors": "This method missed our own marks against measurements. In r²SCAN+rVV10, dimers' binding on metals had a median error of 47% (0.09 eV; always guessing the measured median gives 34%), too strong in 6 of 14, with the right sign in 10 of 11 changes over 0.1 eV. Lone atoms' binding, nearly all on metals, had a median error of 26% (0.53 eV; always guessing the measured median gives 15%), too strong in 21 of 26, with the right sign in 48 of 62 changes over 0.1 eV. Whether the flat cluster of six is the lower gave the observed wetting in 50 of 59 pairs, and wrongly said 'wets' in 9 and 'does not wet' in 0, while guessing that metals alone are wetted gets 50. No nitride, silica or passivated face was among these. A search of twice the effort from another seed, on 25 random pairs of this sort, ended over 0.1 eV lower for 8 of 129 structures and as much higher for 1 (by at most 1.2 eV, or 11% of that one's binding against free atoms). It found 6 forms that the first hadn't, and missed 3. With a denser mesh (and a metal one layer thicker) or a wider sheet, the binding per atom of 12 clusters of four against free atoms moved by at most 0.09 eV (2%). Heaped less flat moved by at most 0.11 eV (10% of its mean size), but for one case whose new search missed the lowest heap, by 2.0 eV.", "doubts": ["Some of these results are doubtful; see the notes after them."], "energies_eV": {"heaped less flat, for the whole cluster (positive if flat is lower)": {"r²SCAN+rVV10": 0.1, "PBEsol": -0.18, "rev-vdW-DF2": 0.05}, "binding per atom, against lone adatoms": {"r²SCAN+rVV10": 0.71, "PBEsol": 0.72, "rev-vdW-DF2": 0.58}, "binding of the last atom, against a lone adatom": {"r²SCAN+rVV10": 0.97, "PBEsol": 0.93, "rev-vdW-DF2": 0.65}, "energy per atom over the bulk metal": {"r²SCAN+rVV10": 1.5, "PBEsol": 1.44, "rev-vdW-DF2": 1.24}, "binding per atom, against free atoms": {"r²SCAN+rVV10": 2.24, "PBEsol": 2.37, "rev-vdW-DF2": 2.1}, "binding against two clusters, of 3 and 2 atoms": {"r²SCAN+rVV10": 1.99, "PBEsol": 1.85, "rev-vdW-DF2": 1.64}}, "agreement_on_the_sign": {"heaped less flat, for the whole cluster (positive if flat is lower)": "the methods disagree", "binding per atom, against lone adatoms": "all 3 methods agree"}, "structures_in_r²SCAN+rVV10": {"surface_cell_ang": [[12.69, 0.0], [6.34, 10.99]], "flat": {"shape": "planar", "raised_atoms": 0, "distances_between_neighbours_ang": [2.59, 2.63, 2.64, 2.68, 2.72, 2.75, 2.8], "each_atom's_nearest_in_the_slab_ang": ["S 2.57", "S 2.36", "S 2.41", "S 2.56", "S 2.48"], "heights_over_the_clean_slab's_highest_atom_but_H_ang": [2.55, 2.28, 2.37, 2.5, 2.46], "largest_move_of_a_slab_atom_but_H_ang": 0.07, "bader_charge_e": 1.79, "atoms'_Hirshfeld_moments_muB": [-0.2, 0.0, 0.0, 0.4, 0.0], "moment_of_the_cell_muB": 1.0, "highest_filled_and_lowest_empty_level_on_the_mesh_from_the_vacuum_eV": [-4.3, -4.19], "binding_within_the_cluster_lifted_off_and_frozen_eV": 9.06, "binding_of_that_frozen_cluster_to_the_slab_eV": 2.16, "distance_to_its_periodic_image_ang": 7.4, "atoms_from_its_middle_ang": ["Al -0.52 2.79 0.12", "Al 0.92 0.50 -0.15", "Al -1.82 0.46 -0.06", "Al 2.00 -1.89 0.06", "Al -0.58 -1.86 0.03"], "nearest_slab_atoms_ang": ["S 1.06 0.49 -2.50", "S -2.10 0.48 -2.45", "S -0.53 -2.21 -2.42", "S 2.61 -2.22 -2.40", "S -0.53 3.19 -2.42"]}, "heaped": {"shape": "three-dimensional", "raised_atoms": 1, "distances_between_neighbours_ang": [2.61, 2.63, 2.68, 2.71, 2.71, 2.73, 2.74, 2.82], "each_atom's_nearest_in_the_slab_ang": ["S 2.45", "S 2.59, S 2.83", "S 2.66, S 2.86", "S 2.45", "S 4.34"], "heights_over_the_clean_slab's_highest_atom_but_H_ang": [2.42, 2.2, 2.26, 2.44, 4.14], "largest_move_of_a_slab_atom_but_H_ang": 0.05, "bader_charge_e": 1.66, "atoms'_Hirshfeld_moments_muB": [0.2, 0.0, -0.1, 0.2, 0.1], "moment_of_the_cell_muB": 1.0, "highest_filled_and_lowest_empty_level_on_the_mesh_from_the_vacuum_eV": [-4.45, -4.21], "binding_within_the_cluster_lifted_off_and_frozen_eV": 9.05, "binding_of_that_frozen_cluster_to_the_slab_eV": 2.06, "distance_to_its_periodic_image_ang": 9.0, "atoms_from_its_middle_ang": ["Al -1.33 1.43 -0.27", "Al -1.40 -1.31 -0.49", "Al 1.42 -1.31 -0.43", "Al 1.38 1.39 -0.25", "Al -0.05 -0.20 1.44"], "nearest_slab_atoms_ang": ["S -1.58 1.10 -2.68", "S 1.56 1.10 -2.68", "S -0.02 -1.61 -2.66", "S -3.16 -1.65 -2.68", "S 3.14 -1.65 -2.68"]}}, "lone_adatom": {"binding_against_the_free_atom_eV": {"r²SCAN+rVV10": 1.53, "PBEsol": 1.65, "rev-vdW-DF2": 1.52}, "in_r²SCAN+rVV10": {"each_atom's_nearest_in_the_slab_ang": ["S 2.55, S 2.56, S 2.56"], "heights_over_the_clean_slab's_highest_atom_but_H_ang": [1.76], "largest_move_of_a_slab_atom_but_H_ang": 0.04, "bader_charge_e": 1.02, "atoms'_Hirshfeld_moments_muB": [0.0], "moment_of_the_cell_muB": 1.0, "work_function_eV": 3.95}}, "free_atom's_unpaired_electrons": {"r²SCAN+rVV10": 1.0, "PBEsol": 1.0, "rev-vdW-DF2": 1.0, "HSE06+D3(BJ)": 1.0}, "bulk_metal_cohesive_energy_eV": {"r²SCAN+rVV10": 3.74, "PBEsol": 3.81, "rev-vdW-DF2": 3.35}, "clean_slab_in_r²SCAN+rVV10": {"band_edges_from_the_vacuum_on_a_3x3_mesh_through_Gamma_eV": [-6.16, -4.39]}, "other_runs": "Those of the lone adatom, the clean slab and the other references are in this pair's record of two atoms, and each smaller cluster's in its own.", "notes_on_the_results": {"doubts": ["With 5 Al a learned potential gave a lower structure that came too near its periodic image, such as an endless chain, so a larger cell may hold a lower and longer shape.", "The program questioned the state or energy of the lone adatom in HSE06+D3(BJ) (changed_filling, unconfirmed_state)."]}, "run_times": ["relaxations with a learned potential, and not DFT, 5 runs (53 atoms): 1 to 19 s each on one shared H100.", "search for a cluster's structures on the learned potential PET-MAD-S v1.6.0 (53 atoms): 164 s on 8 vCPUs (Intel Xeon).", "search for a cluster's structures on the learned potential PET-OMat-S v1.0.0 (53 atoms): 144 s on 8 vCPUs (Intel Xeon).", "r²SCAN+rVV10 points of a first look at a cluster, in the DFT code, 8 runs (53 atoms): 97 to 312 s each on 8 vCPUs (AMD EPYC, Intel Xeon).", "r²SCAN+rVV10 points of a first look at a cluster (first steps chosen on PET-MAD-S v1.6.0, corrected to them), in the DFT code, 6 runs (53 atoms): 105 to 434 s each on 8 vCPUs (AMD EPYC, Intel Xeon).", "r²SCAN+rVV10 points of a first look at a cluster (first steps chosen on PET-OMat-S v1.0.0, corrected to them), in the DFT code, 6 runs (53 atoms): 69 to 234 s each on 8 vCPUs (AMD EPYC, Intel Xeon).", "r²SCAN+rVV10 points that relax a cluster, in the DFT code, 6 runs (53 atoms): 116 to 505 s each on 8 vCPUs (AMD EPYC, AMD EPYC 9755, Intel Xeon).", "r²SCAN+rVV10 points that relax a cluster (first steps chosen on PET-MAD-S v1.6.0, corrected to them), in the DFT code, 2 runs (53 atoms): 212 to 225 s each on 8 vCPUs (AMD EPYC).", "r²SCAN+rVV10 points that relax a cluster, with the search for lower states, in the DFT code, 3 runs (53 atoms): 375 to 667 s each on 16 vCPUs (AMD EPYC 9755, Intel Xeon).", "PBEsol points that relax a cluster, with the search for lower states, in the DFT code, 2 runs (53 atoms): 125 to 217 s each on 16 vCPUs (AMD EPYC).", "rev-vdW-DF2 points that relax a cluster, with the search for lower states, in the DFT code, 2 runs (53 atoms): 207 to 216 s each on 16 vCPUs (AMD EPYC).", "r²SCAN+rVV10 single points of a cluster lifted off its slab, with the search for lower states, in the DFT code, 2 runs (5 atoms): 168 to 1,084 s each on 8 vCPUs (Intel Xeon)."]}